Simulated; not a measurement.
{"series": "Pairs of Ti on a site of In with a defect on a site of In in bixbyite In2O3, at the charge 0", "what_changes": "the partner", "about": "These values are gathered from the members' own records, and the series may have further members that aren't given here. A pair of members is compared in the methods that have both. The methods disagree on it if two put it in opposite orders, each by more than any stated margin, and it's otherwise too close to tell if one is within that margin. Signs are counted likewise. A percentage is null where the mean size is within the margin. Agreement between methods doesn't show that they're right.", "quantities": [{"quantity": "the relaxation volume, in Å³", "methods_and_checks": ["Plane-wave PAW DFT, from supercells' stresses, with each method on its own lattice. Against measurements, and as a share of their mean size, HSE06 missed the volumes of 12 dopants in Si, Ge, GaAs and diamond by 20% on average, the pressure shifts of 16 levels in Si, Ge, GaAs and InP by 19%, and the traceless dipoles of 6 defects in Si and diamond by 26%, with every clear sign right. Most of those levels' shifts are largely the band's own. No other host was checked, and so no oxide or nitride."], "members": [{"member": "Mg on a site of In", "HSE06": -12.3, "DD-r²SCAN": -11.8, "r²SCAN": -12.5}, {"member": "Zn on a site of In", "HSE06": -10.0, "DD-r²SCAN": -9.9, "r²SCAN": -10.4}], "agreement": {"margin": 0.7, "all methods": {"on_each_member's_sign": {"agree": 2, "disagree": 0}, "on_each_pair's_order": {"agree": 1, "disagree": 0}}, "DD-r²SCAN against HSE06": {"on_each_member's_sign": {"agree": 2, "disagree": 0}, "on_each_pair's_order": {"agree": 1, "disagree": 0}, "mean_difference": 0.3, "mean_absolute_difference_as_percent_of_the_mean_size": 2.7, "mean_absolute_difference_in_changes_between_members_as_percent_of_their_mean_size": 17.4}, "r²SCAN against HSE06": {"on_each_member's_sign": {"agree": 2, "disagree": 0}, "on_each_pair's_order": {"agree": 1, "disagree": 0}, "mean_difference": -0.3, "mean_absolute_difference_as_percent_of_the_mean_size": 2.7, "mean_absolute_difference_in_changes_between_members_as_percent_of_their_mean_size": 8.7}}}]}